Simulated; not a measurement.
{"series": "Clusters of 5 Pd atoms", "what_changes": "the substrate", "about": "These values are gathered from the members' own records, and the series may have further members that aren't given here. A pair of members is compared in the methods that have both. The methods disagree on it if two put it in opposite orders, each by more than any stated margin, and it's otherwise too close to tell if one is within that margin. Signs are counted likewise. A percentage is null where the mean size is within the margin. Agreement between methods doesn't show that they're right.", "quantities": [{"quantity": "heaped less flat, for the whole cluster (positive if flat is lower), in eV", "methods_and_checks": ["Slab DFT in our DFT code, on the lowest flat and heaped clusters that a search with learned potentials and DFT found. Each semilocal method relaxed those, and any hybrid's or VASP's values are single points. A positive binding is a gain. One that breaks or much stretches a bond of the slab counts as reacted, and is used only where no other was found, or where most clusters react. A cluster is heaped if an atom sits on top of others, or stands over 1.2 Å above one and clearly further from the slab, so an upright one counts. Any other is called flat, and can be tilted, puckered or even three-dimensional. Either may be a saddle. This method missed our own marks against measurements. In r²SCAN+rVV10, dimers' binding on metals had a median error of 47% (0.09 eV; always guessing the measured median gives 34%), too strong in 6 of 14, with the right sign in 10 of 11 changes over 0.1 eV. Lone atoms' binding, nearly all on metals, had a median error of 26% (0.53 eV; always guessing the measured median gives 15%), too strong in 21 of 26, with the right sign in 48 of 62 changes over 0.1 eV. Whether the flat cluster of six is the lower gave the observed wetting in 50 of 59 pairs, and wrongly said 'wets' in 9 and 'does not wet' in 0, while guessing that metals alone are wetted gets 50. No nitride, silica or passivated face was among these. The search can miss a form's lowest cluster, and the slab, its mesh or a sheet's cell can be too small. A search of twice the effort from another seed, on 25 random pairs whose surface mostly stays intact, ended over 0.1 eV lower for 8 of 129 structures and as much higher for 1 (by at most 1.2 eV, or 11% of that one's binding against free atoms). It found 6 forms that the first hadn't, and missed 3. With a denser mesh (and a metal one layer thicker) or a wider sheet, the binding per atom of 12 clusters of four against free atoms moved by at most 0.09 eV (2%). Heaped less flat moved by at most 0.11 eV (10% of its mean size), but for one case whose new search missed the lowest heap, by 2.0 eV."], "members": [{"member": "Ag(111)", "note": "A reacted structure lies 0.5 eV lower in r²SCAN+rVV10. Its own record lists doubts.", "r²SCAN+rVV10": 0.86, "RPBE": 0.6, "PBEsol": 0.77}, {"member": "Al(111)", "note": "A reacted structure lies 1.2 eV lower in r²SCAN+rVV10. Its own record lists doubts.", "r²SCAN+rVV10": 1.41, "RPBE": 1.31, "PBEsol": 1.42}, {"member": "Co(0001)", "note": "Its own record lists doubts.", "RPBE": 0.88, "r²SCAN+rVV10": 1.23}, {"member": "Cu(100)", "note": "Its own record lists doubts.", "r²SCAN+rVV10": 0.97, "RPBE": 0.66, "PBEsol": 0.83}, {"member": "Cu(111)", "note": "Its own record lists doubts.", "r²SCAN+rVV10": 1.11, "RPBE": 0.8, "PBEsol": 1.01}, {"member": "Ir(111)", "note": "Its own record lists doubts.", "r²SCAN+rVV10": 1.22, "RPBE": 0.95, "PBEsol": 1.2}, {"member": "Mo(110)", "note": "Its own record lists doubts.", "r²SCAN+rVV10": 1.72, "RPBE": 1.66, "PBEsol": 1.65}, {"member": "Pt(111)", "note": "Its own record lists doubts.", "r²SCAN+rVV10": 0.92, "RPBE": 0.66, "PBEsol": 0.86}, {"member": "Rh(111)", "note": "Its own record lists doubts.", "PBEsol": 1.06, "r²SCAN+rVV10": 1.07, "RPBE": 0.83}, {"member": "Ru(0001)", "note": "Its own record lists doubts.", "r²SCAN+rVV10": 1.45, "RPBE": 1.18, "PBEsol": 1.44}, {"member": "Ru(0001), with a quarter layer of O in hcp hollows (2×2)", "note": "A reacted structure lies 0.6 eV lower in r²SCAN+rVV10. Its own record lists doubts.", "r²SCAN+rVV10": 1.14, "RPBE": 0.72, "PBEsol": 1.04}, {"member": "Ta(110)", "note": "Its own record lists doubts.", "r²SCAN+rVV10": 2.64, "RPBE": 2.54, "PBEsol": 2.48}, {"member": "TiN(111), with a full layer of O in the places of the next N", "note": "Its own record lists doubts.", "r²SCAN+rVV10": -1.22, "RPBE": -1.36, "PBEsol": -1.26}, {"member": "W(110)", "note": "Its own record lists doubts.", "r²SCAN+rVV10": 1.95, "RPBE": 1.85, "PBEsol": 1.86}, {"member": "W(110), with half a layer of O in threefold hollows (2×1)", "note": "Its flat form's atoms differ in height by 1.1 Å, so that form isn't a level layer. A reacted structure lies 2.8 eV lower in r²SCAN+rVV10. Its own record lists doubts.", "r²SCAN+rVV10": 0.96, "PBEsol": 0.74}, {"member": "a free monolayer of MoS₂, with one top S in 16 missing", "note": "Its flat form's atoms differ in height by 1.7 Å, so that form isn't a level layer. Its own record lists doubts.", "r²SCAN+rVV10": -0.01, "PBEsol": 0.22, "rev-vdW-DF2": -0.11}, {"member": "bare AlN(10-10)", "note": "Its own record lists doubts.", "r²SCAN+rVV10": 0.04, "PBEsol": -0.03, "rev-vdW-DF2": 0.1}, {"member": "bare GaN(10-10)", "note": "Its own record lists doubts.", "r²SCAN+rVV10": -0.02, "PBEsol": -0.17, "rev-vdW-DF2": 0.06}, {"member": "bare NiAl(110)", "note": "Its own record lists doubts.", "r²SCAN+rVV10": 1.25, "RPBE": 1.02}, {"member": "bare RuAl(110)", "note": "Its own record lists doubts.", "PBEsol": 1.48, "r²SCAN+rVV10": 1.69, "RPBE": 1.46}, {"member": "bare RuO₂(110)", "note": "Its own record lists doubts.", "PBEsol": -0.82, "r²SCAN+rVV10": -0.91, "RPBE": -0.84}, {"member": "bare Si(100), with buckled dimers (p(2×2))", "note": "Its flat form's atoms differ in height by 1.3 Å, so that form isn't a level layer. Its heaped form reaches 2.3 Å deeper than the flat one, into the surface or a hollow of it, and so isn't a mound on top. A reacted structure lies 0.6 eV lower in r²SCAN+rVV10. Its own record lists doubts.", "r²SCAN+rVV10": 0.26, "rev-vdW-DF2": 0.23}, {"member": "bare TaC(100)", "note": "Its own record lists doubts.", "r²SCAN+rVV10": -0.06, "RPBE": -0.2, "PBEsol": -0.02}, {"member": "bare TiC(100)", "note": "Its own record lists doubts.", "r²SCAN+rVV10": 0.21, "RPBE": 0.08, "PBEsol": 0.07}, {"member": "bare TiN(100)", "note": "Its own record lists doubts.", "r²SCAN+rVV10": -0.43, "RPBE": -0.46, "PBEsol": -0.71}, {"member": "bare TiN(111), ending in Ti", "note": "Its own record lists doubts.", "PBEsol": 2.51, "r²SCAN+rVV10": 2.56, "RPBE": 2.18}, {"member": "bare WC(0001), ending in W", "note": "Its own record lists doubts.", "r²SCAN+rVV10": 2.09, "RPBE": 1.71, "PBEsol": 2.01}, {"member": "bare ZrN(100)", "note": "Its own record lists doubts.", "r²SCAN+rVV10": -0.43, "RPBE": -0.36, "PBEsol": -0.93}, {"member": "bare cubic TaN(100), distorted", "note": "In r²SCAN+rVV10 and RPBE its lone adatom is another, from a wider search. Its own record lists doubts.", "PBEsol": 0.15, "r²SCAN+rVV10": 0.64, "RPBE": 0.92}, {"member": "bare monoclinic HfO₂(-111)", "note": "Its own record lists doubts.", "r²SCAN+rVV10": -0.85, "PBEsol": -0.77, "rev-vdW-DF2": -0.76}, {"member": "bare rutile TiO₂(110)", "note": "Its own record lists doubts.", "r²SCAN+rVV10": -1.06, "PBEsol": -1.0, "rev-vdW-DF2": -0.91}, {"member": "bare tetragonal W₂N(001), of the β-Mo₂N type", "note": "Its own record lists doubts.", "PBEsol": 2.56, "r²SCAN+rVV10": 2.69, "RPBE": 2.49}, {"member": "bare wurtzite ZnO(10-10)", "note": "Its flat form's atoms differ in height by 0.9 Å, so that form isn't a level layer. Its own record lists doubts.", "r²SCAN+rVV10": -0.18, "PBEsol": -0.06, "rev-vdW-DF2": -0.04}, {"member": "bare α-Al₂O₃(0001)", "note": "Its flat form's atoms differ in height by 1.3 Å, so that form isn't a level layer. Its own record lists doubts.", "r²SCAN+rVV10": -0.03, "PBEsol": -0.1, "rev-vdW-DF2": -0.16}, {"member": "bare β-Mo₂N(001)", "note": "Its own record lists doubts.", "PBEsol": 2.0, "r²SCAN+rVV10": 2.08, "RPBE": 1.95}, {"member": "bare β-Si₃N₄(0001)", "note": "Its own record lists doubts.", "r²SCAN+rVV10": 1.74, "PBEsol": 1.92, "rev-vdW-DF2": 1.82}, {"member": "bare θ-TaN(0001), ending in Ta", "note": "Its own record lists doubts.", "PBEsol": 2.45, "RPBE": 2.37}, {"member": "graphene", "note": "Its own record lists doubts.", "r²SCAN+rVV10": -1.31, "PBEsol": -1.13, "rev-vdW-DF2": -1.2}, {"member": "hydroxylated monoclinic HfO₂(-111), with 2.3 terminal OH and 2.3 bridging OH per nm²", "note": "Its own record lists doubts.", "r²SCAN+rVV10": -0.68}, {"member": "monolayer 1T-HfS₂", "note": "Its own record lists doubts.", "r²SCAN+rVV10": 1.19, "PBEsol": 1.44, "rev-vdW-DF2": 1.13}, {"member": "monolayer 1T-PtSe₂", "note": "A reacted structure lies 1.9 eV lower in r²SCAN+rVV10. Its own record lists doubts.", "r²SCAN+rVV10": 0.11, "PBEsol": 0.13, "rev-vdW-DF2": 0.07}, {"member": "monolayer 1T-SnS₂", "note": "Its flat form's atoms differ in height by 1.1 Å, so that form isn't a level layer. A reacted structure lies 1.7 eV lower in r²SCAN+rVV10. Its own record lists doubts.", "r²SCAN+rVV10": 0.77}, {"member": "monolayer MoSe₂", "note": "Its own record lists doubts.", "r²SCAN+rVV10": -0.26, "PBEsol": -0.26, "rev-vdW-DF2": -0.25}, {"member": "monolayer MoS₂", "note": "Its own record lists doubts.", "r²SCAN+rVV10": -0.05, "PBEsol": 0.05, "rev-vdW-DF2": -0.09}, {"member": "monolayer MoTe₂", "note": "Its own record lists doubts.", "r²SCAN+rVV10": -0.07, "PBEsol": 0.01, "rev-vdW-DF2": -0.08}, {"member": "monolayer WSe₂", "note": "Its own record lists doubts.", "r²SCAN+rVV10": -0.35, "PBEsol": -0.07, "rev-vdW-DF2": -0.41}, {"member": "α-cristobalite SiO₂(101) with 2.4 OSiMe₃ and 2.4 OH per nm²", "note": "Its flat form's atoms differ in height by 1.4 Å, so that form isn't a level layer. Its own record lists doubts.", "r²SCAN+rVV10": -1.36, "rev-vdW-DF2": -1.27}, {"member": "α-cristobalite SiO₂(101) with 4.9 single silanols per nm²", "note": "Its flat form's atoms differ in height by 1.8 Å, so that form isn't a level layer. Its own record lists doubts.", "r²SCAN+rVV10": -0.47}, {"member": "β-Si₃N₄(10-10) with 4.5 NH₂ and 4.5 NH per nm²", "note": "Its flat form's atoms differ in height by 1.2 Å, so that form isn't a level layer. Its own record lists doubts.", "r²SCAN+rVV10": -0.85, "PBEsol": -0.84, "rev-vdW-DF2": -0.84}], "agreement": {"margin": 0.05, "PBEsol against r²SCAN+rVV10": {"on_each_member's_sign": {"agree": 34, "disagree": 0, "too_close_to_tell": 7}, "on_each_pair's_order": {"agree": 756, "disagree": 13, "too_close_to_tell": 51}, "mean_difference": -0.0398, "mean_absolute_difference_as_percent_of_the_mean_size": 12.6, "mean_absolute_difference_in_changes_between_members_as_percent_of_their_mean_size": 13.9}, "RPBE against r²SCAN+rVV10": {"on_each_member's_sign": {"agree": 26, "disagree": 0}, "on_each_pair's_order": {"agree": 302, "disagree": 8, "too_close_to_tell": 15}, "mean_difference": -0.178, "mean_absolute_difference_as_percent_of_the_mean_size": 16.1, "mean_absolute_difference_in_changes_between_members_as_percent_of_their_mean_size": 15.0}, "rev-vdW-DF2 against r²SCAN+rVV10": {"on_each_member's_sign": {"agree": 12, "disagree": 0, "too_close_to_tell": 6}, "on_each_pair's_order": {"agree": 133, "disagree": 2, "too_close_to_tell": 18}, "mean_difference": 0.0194, "mean_absolute_difference_as_percent_of_the_mean_size": 13.2, "mean_absolute_difference_in_changes_between_members_as_percent_of_their_mean_size": 11.5}}}, {"quantity": "binding per atom, against lone adatoms, in eV", "methods_and_checks": ["Slab DFT in our DFT code, on the lowest flat and heaped clusters that a search with learned potentials and DFT found. Each semilocal method relaxed those, and any hybrid's or VASP's values are single points. A positive binding is a gain. One that breaks or much stretches a bond of the slab counts as reacted, and is used only where no other was found, or where most clusters react. A cluster is heaped if an atom sits on top of others, or stands over 1.2 Å above one and clearly further from the slab, so an upright one counts. Any other is called flat, and can be tilted, puckered or even three-dimensional. Either may be a saddle. This method missed our own marks against measurements. In r²SCAN+rVV10, dimers' binding on metals had a median error of 47% (0.09 eV; always guessing the measured median gives 34%), too strong in 6 of 14, with the right sign in 10 of 11 changes over 0.1 eV. Lone atoms' binding, nearly all on metals, had a median error of 26% (0.53 eV; always guessing the measured median gives 15%), too strong in 21 of 26, with the right sign in 48 of 62 changes over 0.1 eV. Whether the flat cluster of six is the lower gave the observed wetting in 50 of 59 pairs, and wrongly said 'wets' in 9 and 'does not wet' in 0, while guessing that metals alone are wetted gets 50. No nitride, silica or passivated face was among these. The search can miss a form's lowest cluster, and the slab, its mesh or a sheet's cell can be too small. A search of twice the effort from another seed, on 25 random pairs whose surface mostly stays intact, ended over 0.1 eV lower for 8 of 129 structures and as much higher for 1 (by at most 1.2 eV, or 11% of that one's binding against free atoms). It found 6 forms that the first hadn't, and missed 3. With a denser mesh (and a metal one layer thicker) or a wider sheet, the binding per atom of 12 clusters of four against free atoms moved by at most 0.09 eV (2%). Heaped less flat moved by at most 0.11 eV (10% of its mean size), but for one case whose new search missed the lowest heap, by 2.0 eV."], "members": [{"member": "Ag(111)", "note": "A reacted structure lies 0.5 eV lower in r²SCAN+rVV10. Its own record lists doubts.", "r²SCAN+rVV10": 0.55, "RPBE": 0.4, "PBEsol": 0.59}, {"member": "Al(111)", "note": "A reacted structure lies 1.2 eV lower in r²SCAN+rVV10. Its own record lists doubts.", "r²SCAN+rVV10": 0.22, "RPBE": 0.08, "PBEsol": 0.22}, {"member": "Co(0001)", "note": "Its own record lists doubts.", "RPBE": 0.21, "r²SCAN+rVV10": 0.35}, {"member": "Cu(100)", "note": "Its own record lists doubts.", "r²SCAN+rVV10": 0.27, "RPBE": 0.16, "PBEsol": 0.29}, {"member": "Cu(111)", "note": "Its own record lists doubts.", "r²SCAN+rVV10": 0.44, "RPBE": 0.31, "PBEsol": 0.47}, {"member": "Ir(111)", "note": "Its own record lists doubts.", "r²SCAN+rVV10": 0.27, "RPBE": 0.16, "PBEsol": 0.31}, {"member": "Mo(110)", "note": "Its own record lists doubts.", "r²SCAN+rVV10": 0.15, "RPBE": 0.06, "PBEsol": 0.16}, {"member": "Pt(111)", "note": "Its own record lists doubts.", "r²SCAN+rVV10": 0.23, "RPBE": 0.14, "PBEsol": 0.3}, {"member": "Rh(111)", "note": "Its own record lists doubts.", "PBEsol": 0.42, "r²SCAN+rVV10": 0.4, "RPBE": 0.27}, {"member": "Ru(0001)", "note": "Its own record lists doubts.", "r²SCAN+rVV10": 0.31, "RPBE": 0.19, "PBEsol": 0.34}, {"member": "Ru(0001), with a quarter layer of O in hcp hollows (2×2)", "note": "A reacted structure lies 0.6 eV lower in r²SCAN+rVV10. Its own record lists doubts.", "r²SCAN+rVV10": 0.23, "RPBE": 0.08, "PBEsol": 0.26}, {"member": "Si(111), with one CH₃ on each top Si atom", "note": "Its flat form's atoms differ in height by 2.1 Å, so that form isn't a level layer. The cluster that the energies use lies wholly beneath the slab's top layer, so they say nothing of how the metal binds to this surface or wets it. A reacted structure lies 0.8 eV lower in r²SCAN+rVV10. A cluster on top may be only metastable, and bindings can't be compared between metals here. Its own record lists doubts.", "r²SCAN+rVV10": 0.2}, {"member": "Ta(110)", "note": "Its own record lists doubts.", "r²SCAN+rVV10": 0.05, "RPBE": -0.01, "PBEsol": 0.08}, {"member": "Ti(0001)", "note": "Its own record lists doubts.", "PBEsol": 0.05, "r²SCAN+rVV10": 0.26, "RPBE": 0.05}, {"member": "TiN(111), with a full layer of F in the places of the next N", "note": "A reacted structure lies 0.6 eV lower in r²SCAN+rVV10. Its own record lists doubts.", "r²SCAN+rVV10": 1.11, "PBEsol": 1.13}, {"member": "TiN(111), with a full layer of NH in the places of the next N", "note": "Its own record lists doubts.", "r²SCAN+rVV10": 1.03, "RPBE": 1.07, "PBEsol": 1.0}, {"member": "TiN(111), with a full layer of O in the places of the next N", "note": "Its own record lists doubts.", "r²SCAN+rVV10": 0.8, "RPBE": 0.8, "PBEsol": 0.79}, {"member": "W(110)", "note": "Its own record lists doubts.", "r²SCAN+rVV10": 0.12, "RPBE": 0.04, "PBEsol": 0.14}, {"member": "W(110), with half a layer of O in threefold hollows (2×1)", "note": "Its flat form's atoms differ in height by 1.1 Å, so that form isn't a level layer. A reacted structure lies 2.8 eV lower in r²SCAN+rVV10. Its own record lists doubts.", "r²SCAN+rVV10": -0.27, "PBEsol": -0.28}, {"member": "a free monolayer of MoS₂, with one top S in 16 missing", "note": "The lone adatom sits in the cell's one vacancy, so a binding against lone adatoms or smaller clusters sets one cluster on one vacancy against parts that each have their own. It's far weaker than the binding of an atom that arrives over the perfect sheet, and a negative value doesn't mean that the atoms repel. Its flat form's atoms differ in height by 1.7 Å, so that form isn't a level layer. Its own record lists doubts.", "r²SCAN+rVV10": -1.25, "PBEsol": -1.16, "rev-vdW-DF2": -1.19}, {"member": "bare AlN(10-10)", "note": "Its own record lists doubts.", "r²SCAN+rVV10": 0.52, "PBEsol": 0.53, "rev-vdW-DF2": 0.44}, {"member": "bare CoSi₂(111), ending in a Si–Co–Si trilayer", "note": "Its own record lists doubts.", "r²SCAN+rVV10": -0.42}, {"member": "bare GaAs(110)", "note": "Its flat form's atoms differ in height by 1.9 Å, so that form isn't a level layer. A reacted structure lies 0.7 eV lower in r²SCAN+rVV10. Its own record lists doubts.", "r²SCAN+rVV10": -0.04, "PBEsol": -0.02, "rev-vdW-DF2": -0.02}, {"member": "bare GaN(10-10)", "note": "Its own record lists doubts.", "r²SCAN+rVV10": 0.55, "PBEsol": 0.61, "rev-vdW-DF2": 0.48}, {"member": "bare NiAl(110)", "note": "Its own record lists doubts.", "r²SCAN+rVV10": 0.18, "RPBE": 0.1}, {"member": "bare RuAl(110)", "note": "Its own record lists doubts.", "PBEsol": 0.2, "r²SCAN+rVV10": 0.16, "RPBE": 0.08}, {"member": "bare RuO₂(110)", "note": "Its own record lists doubts.", "PBEsol": 0.95, "r²SCAN+rVV10": 0.85, "RPBE": 0.67}, {"member": "bare Si(100), with buckled dimers (p(2×2))", "note": "In r²SCAN+rVV10 the lone adatom has sunk into the surface, while 3 of the 5 atoms of the cluster that the energies use lie over 1.5 Å higher. So its bindings against lone adatoms include the cost of bringing those up, and don't say how atoms bind when they meet on top of the surface. Its flat form's atoms differ in height by 1.3 Å, so that form isn't a level layer. Its heaped form reaches 2.3 Å deeper than the flat one, into the surface or a hollow of it, and so isn't a mound on top. A reacted structure lies 0.6 eV lower in r²SCAN+rVV10. Its own record lists doubts.", "r²SCAN+rVV10": 0.2, "rev-vdW-DF2": 0.24}, {"member": "bare TaC(100)", "note": "Its own record lists doubts.", "r²SCAN+rVV10": 0.51, "RPBE": 0.39, "PBEsol": 0.52}, {"member": "bare TiC(100)", "note": "Its own record lists doubts.", "r²SCAN+rVV10": 0.42, "RPBE": 0.29, "PBEsol": 0.45}, {"member": "bare TiN(100)", "note": "Its own record lists doubts.", "r²SCAN+rVV10": 0.75, "RPBE": 0.6, "PBEsol": 0.81}, {"member": "bare TiN(111), ending in Ti", "note": "Its own record lists doubts.", "PBEsol": 0.22, "r²SCAN+rVV10": 0.19, "RPBE": 0.11}, {"member": "bare WC(0001), ending in W", "note": "Its own record lists doubts.", "r²SCAN+rVV10": 0.14, "RPBE": 0.03, "PBEsol": 0.16}, {"member": "bare ZrN(100)", "note": "Its own record lists doubts.", "r²SCAN+rVV10": 0.52, "RPBE": 0.46, "PBEsol": 0.66}, {"member": "bare cubic TaN(100), distorted", "note": "In r²SCAN+rVV10 and RPBE its lone adatom is another, from a wider search. Its own record lists doubts.", "PBEsol": 0.53, "r²SCAN+rVV10": 0.63, "RPBE": 0.5}, {"member": "bare monoclinic HfO₂(-111)", "note": "Its own record lists doubts.", "r²SCAN+rVV10": 0.72, "PBEsol": 0.76, "rev-vdW-DF2": 0.69}, {"member": "bare rutile TiO₂(110)", "note": "Its own record lists doubts.", "r²SCAN+rVV10": 1.04, "PBEsol": 1.12, "rev-vdW-DF2": 0.99}, {"member": "bare tetragonal W₂N(001), of the β-Mo₂N type", "note": "Its own record lists doubts.", "PBEsol": -0.02, "r²SCAN+rVV10": 0.01, "RPBE": -0.09}, {"member": "bare wurtzite ZnO(10-10)", "note": "Its flat form's atoms differ in height by 0.9 Å, so that form isn't a level layer. Its own record lists doubts.", "r²SCAN+rVV10": 0.9, "PBEsol": 0.98, "rev-vdW-DF2": 0.81}, {"member": "bare α-Al₂O₃(0001)", "note": "Its flat form's atoms differ in height by 1.3 Å, so that form isn't a level layer. Its own record lists doubts.", "r²SCAN+rVV10": 1.02, "PBEsol": 1.1, "rev-vdW-DF2": 0.94}, {"member": "bare β-Mo₂N(001)", "note": "Its own record lists doubts.", "PBEsol": 0.04, "r²SCAN+rVV10": 0.08, "RPBE": -0.04}, {"member": "bare β-Si₃N₄(0001)", "note": "Its own record lists doubts.", "r²SCAN+rVV10": -0.07, "PBEsol": -0.21, "rev-vdW-DF2": -0.1}, {"member": "bare θ-TaN(0001), ending in Ta", "note": "Its own record lists doubts.", "PBEsol": 0.05, "r²SCAN+rVV10": 0.07, "RPBE": -0.04}, {"member": "graphene", "note": "Its own record lists doubts.", "r²SCAN+rVV10": 0.93, "PBEsol": 0.94, "rev-vdW-DF2": 0.86}, {"member": "hydroxylated monoclinic HfO₂(-111), with 2.3 terminal OH and 2.3 bridging OH per nm²", "note": "Its own record lists doubts.", "r²SCAN+rVV10": 0.16, "PBEsol": 0.18, "rev-vdW-DF2": 0.16}, {"member": "hydroxylated α-Al₂O₃(0001), with 15.3 bridging OH per nm²", "note": "Its own record lists doubts.", "r²SCAN+rVV10": 1.14, "PBEsol": 1.17, "rev-vdW-DF2": 1.02}, {"member": "monolayer 1T-HfS₂", "note": "Its own record lists doubts.", "r²SCAN+rVV10": -0.22, "PBEsol": -0.32, "rev-vdW-DF2": -0.23}, {"member": "monolayer 1T-PtSe₂", "note": "A reacted structure lies 1.9 eV lower in r²SCAN+rVV10. Its own record lists doubts.", "r²SCAN+rVV10": 0.35, "PBEsol": 0.34, "rev-vdW-DF2": 0.31}, {"member": "monolayer 1T-SnS₂", "note": "Its flat form's atoms differ in height by 1.1 Å, so that form isn't a level layer. A reacted structure lies 1.7 eV lower in r²SCAN+rVV10. Its own record lists doubts.", "r²SCAN+rVV10": -0.24, "PBEsol": -0.26, "rev-vdW-DF2": -0.23}, {"member": "monolayer MoSe₂", "note": "Its own record lists doubts.", "r²SCAN+rVV10": 0.32, "PBEsol": 0.29, "rev-vdW-DF2": 0.32}, {"member": "monolayer MoS₂", "note": "Its own record lists doubts.", "r²SCAN+rVV10": 0.26, "PBEsol": 0.24, "rev-vdW-DF2": 0.26}, {"member": "monolayer MoTe₂", "note": "Its own record lists doubts.", "r²SCAN+rVV10": 0.21, "PBEsol": 0.19, "rev-vdW-DF2": 0.22}, {"member": "monolayer WSe₂", "note": "Its own record lists doubts.", "r²SCAN+rVV10": 0.43, "PBEsol": 0.32, "rev-vdW-DF2": 0.44}, {"member": "monolayer h-BN", "note": "Its own record lists doubts.", "r²SCAN+rVV10": 1.13, "PBEsol": 1.09, "rev-vdW-DF2": 1.03}, {"member": "α-cristobalite SiO₂(101) with 2.4 OSiMe₃ and 2.4 OH per nm²", "note": "Its flat form's atoms differ in height by 1.4 Å, so that form isn't a level layer. Its own record lists doubts.", "r²SCAN+rVV10": 0.66, "PBEsol": 0.48, "rev-vdW-DF2": 0.65}, {"member": "α-cristobalite SiO₂(101) with 4.9 F per nm²", "note": "Its own record lists doubts.", "r²SCAN+rVV10": 1.27, "PBEsol": 1.27, "rev-vdW-DF2": 1.35}, {"member": "α-cristobalite SiO₂(101) with 4.9 single silanols per nm²", "note": "Its flat form's atoms differ in height by 1.8 Å, so that form isn't a level layer. Its own record lists doubts.", "r²SCAN+rVV10": 0.94, "PBEsol": 0.78, "rev-vdW-DF2": 0.96}, {"member": "β-Si₃N₄(10-10) with 4.5 NH₂ and 4.5 NH per nm²", "note": "Its flat form's atoms differ in height by 1.2 Å, so that form isn't a level layer. Its own record lists doubts.", "r²SCAN+rVV10": 0.92, "PBEsol": 0.74, "rev-vdW-DF2": 0.84}, {"member": "θ-TaN(0001), with a full layer of NH in the places of the next N", "note": "Its own record lists doubts.", "PBEsol": 1.18, "r²SCAN+rVV10": 1.1, "RPBE": 1.21}], "agreement": {"margin": 0.04, "PBEsol against r²SCAN+rVV10": {"on_each_member's_sign": {"agree": 51, "disagree": 0, "too_close_to_tell": 3}, "on_each_pair's_order": {"agree": 1284, "disagree": 18, "too_close_to_tell": 129}, "mean_difference": -0.0013, "mean_absolute_difference_as_percent_of_the_mean_size": 10.4, "mean_absolute_difference_in_changes_between_members_as_percent_of_their_mean_size": 15.3}, "RPBE against r²SCAN+rVV10": {"on_each_member's_sign": {"agree": 24, "disagree": 0, "too_close_to_tell": 6}, "on_each_pair's_order": {"agree": 375, "disagree": 3, "too_close_to_tell": 57}, "mean_difference": -0.1, "mean_absolute_difference_as_percent_of_the_mean_size": 29.3, "mean_absolute_difference_in_changes_between_members_as_percent_of_their_mean_size": 19.7}, "rev-vdW-DF2 against r²SCAN+rVV10": {"on_each_member's_sign": {"agree": 24, "disagree": 0, "too_close_to_tell": 1}, "on_each_pair's_order": {"agree": 277, "disagree": 0, "too_close_to_tell": 23}, "mean_difference": -0.0244, "mean_absolute_difference_as_percent_of_the_mean_size": 7.2, "mean_absolute_difference_in_changes_between_members_as_percent_of_their_mean_size": 9.5}}}, {"quantity": "energy per atom over the bulk metal, in eV", "methods_and_checks": ["Slab DFT in our DFT code, on the lowest flat and heaped clusters that a search with learned potentials and DFT found. Each semilocal method relaxed those, and any hybrid's or VASP's values are single points. A positive binding is a gain. One that breaks or much stretches a bond of the slab counts as reacted, and is used only where no other was found, or where most clusters react. A cluster is heaped if an atom sits on top of others, or stands over 1.2 Å above one and clearly further from the slab, so an upright one counts. Any other is called flat, and can be tilted, puckered or even three-dimensional. Either may be a saddle. This method missed our own marks against measurements. In r²SCAN+rVV10, dimers' binding on metals had a median error of 47% (0.09 eV; always guessing the measured median gives 34%), too strong in 6 of 14, with the right sign in 10 of 11 changes over 0.1 eV. Lone atoms' binding, nearly all on metals, had a median error of 26% (0.53 eV; always guessing the measured median gives 15%), too strong in 21 of 26, with the right sign in 48 of 62 changes over 0.1 eV. Whether the flat cluster of six is the lower gave the observed wetting in 50 of 59 pairs, and wrongly said 'wets' in 9 and 'does not wet' in 0, while guessing that metals alone are wetted gets 50. No nitride, silica or passivated face was among these. The search can miss a form's lowest cluster, and the slab, its mesh or a sheet's cell can be too small. A search of twice the effort from another seed, on 25 random pairs whose surface mostly stays intact, ended over 0.1 eV lower for 8 of 129 structures and as much higher for 1 (by at most 1.2 eV, or 11% of that one's binding against free atoms). It found 6 forms that the first hadn't, and missed 3. With a denser mesh (and a metal one layer thicker) or a wider sheet, the binding per atom of 12 clusters of four against free atoms moved by at most 0.09 eV (2%). Heaped less flat moved by at most 0.11 eV (10% of its mean size), but for one case whose new search missed the lowest heap, by 2.0 eV."], "members": [{"member": "Ag(111)", "note": "A reacted structure lies 0.5 eV lower in r²SCAN+rVV10. Its own record lists doubts.", "r²SCAN+rVV10": 0.83, "RPBE": 0.62, "PBEsol": 0.88}, {"member": "Al(111)", "note": "A reacted structure lies 1.2 eV lower in r²SCAN+rVV10. Its own record lists doubts.", "r²SCAN+rVV10": -0.37, "RPBE": -0.7, "PBEsol": -0.45}, {"member": "Co(0001)", "note": "Its own record lists doubts.", "RPBE": 0.04, "r²SCAN+rVV10": 0.2}, {"member": "Cu(100)", "note": "Its own record lists doubts.", "r²SCAN+rVV10": 0.19, "RPBE": 0.06, "PBEsol": 0.24}, {"member": "Cu(111)", "note": "Its own record lists doubts.", "r²SCAN+rVV10": 0.45, "RPBE": 0.27, "PBEsol": 0.5}, {"member": "Ir(111)", "note": "Its own record lists doubts.", "r²SCAN+rVV10": 0.16, "RPBE": 0.0, "PBEsol": 0.17}, {"member": "Mo(110)", "note": "Its own record lists doubts.", "r²SCAN+rVV10": -0.51, "RPBE": -0.74, "PBEsol": -0.54}, {"member": "Pt(111)", "note": "Its own record lists doubts.", "r²SCAN+rVV10": 0.43, "RPBE": 0.28, "PBEsol": 0.48}, {"member": "Rh(111)", "note": "Its own record lists doubts.", "PBEsol": 0.31, "r²SCAN+rVV10": 0.33, "RPBE": 0.14}, {"member": "Ru(0001)", "note": "Its own record lists doubts.", "r²SCAN+rVV10": 0.02, "RPBE": -0.17, "PBEsol": 0.0}, {"member": "Ru(0001), with a quarter layer of O in hcp hollows (2×2)", "note": "A reacted structure lies 0.6 eV lower in r²SCAN+rVV10. Its own record lists doubts.", "r²SCAN+rVV10": 0.52, "RPBE": 0.39, "PBEsol": 0.52}, {"member": "Si(111), with one CH₃ on each top Si atom", "note": "Its flat form's atoms differ in height by 2.1 Å, so that form isn't a level layer. The cluster that the energies use lies wholly beneath the slab's top layer, so they say nothing of how the metal binds to this surface or wets it. A reacted structure lies 0.8 eV lower in r²SCAN+rVV10. A cluster on top may be only metastable, and bindings can't be compared between metals here. Its own record lists doubts.", "r²SCAN+rVV10": 0.69}, {"member": "Ta(110)", "note": "Its own record lists doubts.", "r²SCAN+rVV10": -1.08, "RPBE": -1.27, "PBEsol": -1.01}, {"member": "Ti(0001)", "note": "Its own record lists doubts.", "PBEsol": -1.04, "r²SCAN+rVV10": -0.81, "RPBE": -1.19}, {"member": "TiN(111), with a full layer of F in the places of the next N", "note": "A reacted structure lies 0.6 eV lower in r²SCAN+rVV10. Its own record lists doubts.", "r²SCAN+rVV10": 2.22, "RPBE": 1.58, "PBEsol": 2.32}, {"member": "TiN(111), with a full layer of NH in the places of the next N", "note": "Its own record lists doubts.", "r²SCAN+rVV10": 1.91, "RPBE": 1.49, "PBEsol": 1.87}, {"member": "TiN(111), with a full layer of O in the places of the next N", "note": "Its own record lists doubts.", "r²SCAN+rVV10": 1.82, "RPBE": 1.44, "PBEsol": 1.88}, {"member": "W(110)", "note": "Its own record lists doubts.", "r²SCAN+rVV10": -0.72, "RPBE": -0.92, "PBEsol": -0.72}, {"member": "W(110), with half a layer of O in threefold hollows (2×1)", "note": "Its flat form's atoms differ in height by 1.1 Å, so that form isn't a level layer. A reacted structure lies 2.8 eV lower in r²SCAN+rVV10. Its own record lists doubts.", "r²SCAN+rVV10": 0.49, "PBEsol": 0.52}, {"member": "a free monolayer of MoS₂, with one top S in 16 missing", "note": "Its flat form's atoms differ in height by 1.7 Å, so that form isn't a level layer. Its own record lists doubts.", "r²SCAN+rVV10": 1.13, "PBEsol": 1.03, "rev-vdW-DF2": 1.02}, {"member": "bare AlN(10-10)", "note": "Its own record lists doubts.", "r²SCAN+rVV10": 0.87, "PBEsol": 0.85, "rev-vdW-DF2": 0.74}, {"member": "bare CoSi₂(111), ending in a Si–Co–Si trilayer", "note": "Its own record lists doubts.", "r²SCAN+rVV10": -0.57}, {"member": "bare GaAs(110)", "note": "Its flat form's atoms differ in height by 1.9 Å, so that form isn't a level layer. A reacted structure lies 0.7 eV lower in r²SCAN+rVV10. Its own record lists doubts.", "r²SCAN+rVV10": 0.55, "PBEsol": 0.31, "rev-vdW-DF2": 0.46}, {"member": "bare GaN(10-10)", "note": "Its own record lists doubts.", "r²SCAN+rVV10": 0.94, "PBEsol": 0.96, "rev-vdW-DF2": 0.84}, {"member": "bare NiAl(110)", "note": "Its own record lists doubts.", "r²SCAN+rVV10": 0.04, "RPBE": -0.2}, {"member": "bare RuAl(110)", "note": "Its own record lists doubts.", "PBEsol": -0.05, "r²SCAN+rVV10": -0.02, "RPBE": -0.25}, {"member": "bare RuO₂(110)", "note": "Its own record lists doubts.", "PBEsol": 0.99, "r²SCAN+rVV10": 0.98, "RPBE": 0.8}, {"member": "bare Si(100), with buckled dimers (p(2×2))", "note": "Its flat form's atoms differ in height by 1.3 Å, so that form isn't a level layer. Its heaped form reaches 2.3 Å deeper than the flat one, into the surface or a hollow of it, and so isn't a mound on top. A reacted structure lies 0.6 eV lower in r²SCAN+rVV10. Its own record lists doubts.", "r²SCAN+rVV10": -0.1, "rev-vdW-DF2": -0.1}, {"member": "bare TaC(100)", "note": "Its own record lists doubts.", "r²SCAN+rVV10": 0.3, "RPBE": 0.07, "PBEsol": 0.21}, {"member": "bare TiC(100)", "note": "Its own record lists doubts.", "r²SCAN+rVV10": 0.5, "RPBE": 0.26, "PBEsol": 0.41}, {"member": "bare TiN(100)", "note": "Its own record lists doubts.", "r²SCAN+rVV10": 0.85, "RPBE": 0.64, "PBEsol": 0.82}, {"member": "bare TiN(111), ending in Ti", "note": "Its own record lists doubts.", "PBEsol": -0.8, "r²SCAN+rVV10": -0.76, "RPBE": -1.01}, {"member": "bare WC(0001), ending in W", "note": "Its own record lists doubts.", "r²SCAN+rVV10": -0.57, "RPBE": -0.73, "PBEsol": -0.62}, {"member": "bare ZrN(100)", "note": "Its own record lists doubts.", "r²SCAN+rVV10": 0.45, "RPBE": 0.27, "PBEsol": 0.45}, {"member": "bare cubic TaN(100), distorted", "note": "In r²SCAN+rVV10 and RPBE its lone adatom is another, from a wider search. Its own record lists doubts.", "PBEsol": 0.56, "r²SCAN+rVV10": 0.48, "RPBE": 0.19}, {"member": "bare monoclinic HfO₂(-111)", "note": "Its own record lists doubts.", "r²SCAN+rVV10": 1.34, "PBEsol": 1.37, "rev-vdW-DF2": 1.28}, {"member": "bare rutile TiO₂(110)", "note": "Its own record lists doubts.", "r²SCAN+rVV10": 1.4, "PBEsol": 1.47, "rev-vdW-DF2": 1.36}, {"member": "bare tetragonal W₂N(001), of the β-Mo₂N type", "note": "Its own record lists doubts.", "PBEsol": -0.38, "r²SCAN+rVV10": -0.38, "RPBE": -0.52}, {"member": "bare wurtzite ZnO(10-10)", "note": "Its flat form's atoms differ in height by 0.9 Å, so that form isn't a level layer. Its own record lists doubts.", "r²SCAN+rVV10": 1.32, "PBEsol": 1.39, "rev-vdW-DF2": 1.26}, {"member": "bare α-Al₂O₃(0001)", "note": "Its flat form's atoms differ in height by 1.3 Å, so that form isn't a level layer. Its own record lists doubts.", "r²SCAN+rVV10": 1.58, "PBEsol": 1.64, "rev-vdW-DF2": 1.48}, {"member": "bare β-Mo₂N(001)", "note": "Its own record lists doubts.", "PBEsol": -0.06, "r²SCAN+rVV10": -0.03, "RPBE": -0.2}, {"member": "bare β-Si₃N₄(0001)", "note": "Its own record lists doubts.", "r²SCAN+rVV10": 0.18, "PBEsol": 0.13, "rev-vdW-DF2": 0.08}, {"member": "bare θ-TaN(0001), ending in Ta", "note": "Its own record lists doubts.", "PBEsol": -1.02, "r²SCAN+rVV10": -1.02, "RPBE": -1.21}, {"member": "graphene", "note": "Its own record lists doubts.", "r²SCAN+rVV10": 2.0, "PBEsol": 1.97, "rev-vdW-DF2": 1.85}, {"member": "hydroxylated monoclinic HfO₂(-111), with 2.3 terminal OH and 2.3 bridging OH per nm²", "note": "Its own record lists doubts.", "r²SCAN+rVV10": 1.55, "PBEsol": 1.59, "rev-vdW-DF2": 1.49}, {"member": "hydroxylated α-Al₂O₃(0001), with 15.3 bridging OH per nm²", "note": "Its own record lists doubts.", "r²SCAN+rVV10": 1.92, "PBEsol": 1.94, "rev-vdW-DF2": 1.79}, {"member": "monolayer 1T-HfS₂", "note": "Its own record lists doubts.", "r²SCAN+rVV10": 0.99, "PBEsol": 0.72, "rev-vdW-DF2": 0.85}, {"member": "monolayer 1T-PtSe₂", "note": "A reacted structure lies 1.9 eV lower in r²SCAN+rVV10. Its own record lists doubts.", "r²SCAN+rVV10": 1.37, "PBEsol": 1.26, "rev-vdW-DF2": 1.26}, {"member": "monolayer 1T-SnS₂", "note": "Its flat form's atoms differ in height by 1.1 Å, so that form isn't a level layer. A reacted structure lies 1.7 eV lower in r²SCAN+rVV10. Its own record lists doubts.", "r²SCAN+rVV10": 1.09, "PBEsol": 0.83, "rev-vdW-DF2": 0.84}, {"member": "monolayer MoSe₂", "note": "Its own record lists doubts.", "r²SCAN+rVV10": 1.64, "PBEsol": 1.56, "rev-vdW-DF2": 1.54}, {"member": "monolayer MoS₂", "note": "Its own record lists doubts.", "r²SCAN+rVV10": 1.53, "PBEsol": 1.42, "rev-vdW-DF2": 1.43}, {"member": "monolayer MoTe₂", "note": "Its own record lists doubts.", "r²SCAN+rVV10": 1.36, "PBEsol": 1.3, "rev-vdW-DF2": 1.28}, {"member": "monolayer WSe₂", "note": "Its own record lists doubts.", "r²SCAN+rVV10": 1.76, "PBEsol": 1.74, "rev-vdW-DF2": 1.62}, {"member": "monolayer h-BN", "note": "Its own record lists doubts.", "r²SCAN+rVV10": 2.02, "PBEsol": 2.0, "rev-vdW-DF2": 1.87}, {"member": "α-cristobalite SiO₂(101) with 2.4 OSiMe₃ and 2.4 OH per nm²", "note": "Its flat form's atoms differ in height by 1.4 Å, so that form isn't a level layer. Its own record lists doubts.", "r²SCAN+rVV10": 1.9, "PBEsol": 1.94, "rev-vdW-DF2": 1.83}, {"member": "α-cristobalite SiO₂(101) with 4.9 F per nm²", "note": "Its own record lists doubts.", "r²SCAN+rVV10": 2.21, "PBEsol": 2.24, "rev-vdW-DF2": 2.07}, {"member": "α-cristobalite SiO₂(101) with 4.9 single silanols per nm²", "note": "Its flat form's atoms differ in height by 1.8 Å, so that form isn't a level layer. Its own record lists doubts.", "r²SCAN+rVV10": 2.04, "PBEsol": 2.07, "rev-vdW-DF2": 1.91}, {"member": "β-Si₃N₄(10-10) with 4.5 NH₂ and 4.5 NH per nm²", "note": "Its flat form's atoms differ in height by 1.2 Å, so that form isn't a level layer. Its own record lists doubts.", "r²SCAN+rVV10": 1.64, "PBEsol": 1.63, "rev-vdW-DF2": 1.51}, {"member": "θ-TaN(0001), with a full layer of NH in the places of the next N", "note": "Its own record lists doubts.", "PBEsol": 1.95, "r²SCAN+rVV10": 1.97, "RPBE": 1.54}], "agreement": {"margin": 0.04, "PBEsol against r²SCAN+rVV10": {"on_each_member's_sign": {"agree": 51, "disagree": 0, "too_close_to_tell": 3}, "on_each_pair's_order": {"agree": 1345, "disagree": 18, "too_close_to_tell": 68}, "mean_difference": -0.0224, "mean_absolute_difference_as_percent_of_the_mean_size": 5.7, "mean_absolute_difference_in_changes_between_members_as_percent_of_their_mean_size": 8.1}, "RPBE against r²SCAN+rVV10": {"on_each_member's_sign": {"agree": 25, "disagree": 0, "too_close_to_tell": 6}, "on_each_pair's_order": {"agree": 434, "disagree": 1, "too_close_to_tell": 30}, "mean_difference": -0.239, "mean_absolute_difference_as_percent_of_the_mean_size": 35.4, "mean_absolute_difference_in_changes_between_members_as_percent_of_their_mean_size": 11.4}, "rev-vdW-DF2 against r²SCAN+rVV10": {"on_each_member's_sign": {"agree": 25, "disagree": 0}, "on_each_pair's_order": {"agree": 277, "disagree": 0, "too_close_to_tell": 23}, "mean_difference": -0.107, "mean_absolute_difference_as_percent_of_the_mean_size": 7.8, "mean_absolute_difference_in_changes_between_members_as_percent_of_their_mean_size": 8.0}}}]}